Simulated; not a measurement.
{"series": "Selective deposition: each precursor on a layer of EtI [iodoethane] on bare W(110)", "what_changes": "the precursor", "about": "These values are gathered from the members' own records, and the series may have further members that aren't given here. A pair of members is compared in the methods that have both. The methods disagree on it if two put it in opposite orders, each by more than any stated margin, and it's otherwise too close to tell if one is within that margin. Signs are counted likewise. A percentage is null where the mean size is within the margin. Agreement between methods doesn't show that they're right.", "quantities": [{"quantity": "the whole precursor's adsorption energy on the full layer, in eV", "methods_and_checks": ["Plane-wave PAW DFT on slabs in the DFT code. Learned potentials proposed the structures, r²SCAN+rVV10 converged them, and any other method is a single point on those. Energies have no zero-point terms. Each member has the fastest of its searched reactions, by transition-state theory at 250 °C and 10 Pa, so the sort can change along the series. A product can fall back until its by-product leaves, or until a further step uses it up, which is assumed to take a second. An H atom that splits off an arriving molecule on a metal is assumed not to return. The layer is one packing in a small periodic cell, on an ideal slab, and a missing molecule repeats in every cell. A real layer has a range of gaps, and boundaries and dirt, and can spread aside to make room. A co-reactant can also change it, as by hydrolysing a silane's remaining ligands. So these numbers don't say whether a real film grows. No barrier in a layer has been checked against a measurement. Forty cases on layers were searched again, from another seed and with twice the effort. In r²SCAN+rVV10, 76 bound states moved by 0.06 eV on average (5% of the binding), and three were lower by 0.2 to 0.9 eV. 126 reactions' tops moved by 0.15 eV (13% of their mean distance from the gas's level): 12 were lower by 0.2 to 1.3 eV, and 14 higher by 0.2 to 1.0. So the fastest rate at 250 °C moved over a hundredfold on 17 of 75 faces. Both searches share their potentials and their rules for sites, and can miss the same path. These are calculated steps on ideal slabs, and no forecast of whether or where a film grows, even where the methods agree. A rule that we built on such steps called 22 of 50 published cases of selective deposition rightly (44%), where always saying “no selectivity” gets 25."], "members": [{"member": "Hf(NMe₂)₄ [tetrakis(dimethylamido)hafnium]", "r²SCAN+rVV10": -0.82, "rev-vdW-DF2": -0.67, "optB88-vdW": -0.95}, {"member": "HfCl₄ [hafnium tetrachloride]", "r²SCAN+rVV10": -0.56, "rev-vdW-DF2": -0.46, "optB88-vdW": -0.61}, {"member": "HfCp(NMe₂)₃ [(cyclopentadienyl)tris(dimethylamido)hafnium]", "r²SCAN+rVV10": -0.77, "rev-vdW-DF2": -0.65, "optB88-vdW": -0.92}, {"member": "Mo(CO)₆ [hexacarbonylmolybdenum]", "r²SCAN+rVV10": -0.46, "rev-vdW-DF2": -0.37, "optB88-vdW": -0.54}, {"member": "MoCl₅ [molybdenum pentachloride]", "note": "It binds more strongly beyond a barrier to its entry. It's held by a transfer of charge, with no bond, and so this depends on its coverage.", "r²SCAN+rVV10": -1.76, "rev-vdW-DF2": -1.37, "optB88-vdW": -1.58}], "agreement": {"margin": 0.1, "all methods": {"on_each_member's_sign": {"agree": 5, "disagree": 0}, "on_each_pair's_order": {"agree": 8, "disagree": 0, "too_close_to_tell": 2}}, "rev-vdW-DF2 against r²SCAN+rVV10": {"on_each_member's_sign": {"agree": 5, "disagree": 0}, "on_each_pair's_order": {"agree": 8, "disagree": 0, "too_close_to_tell": 2}, "mean_difference": 0.17, "mean_absolute_difference_as_percent_of_the_mean_size": 19.5, "mean_absolute_difference_in_changes_between_members_as_percent_of_their_mean_size": 22.7}, "optB88-vdW against r²SCAN+rVV10": {"on_each_member's_sign": {"agree": 5, "disagree": 0}, "on_each_pair's_order": {"agree": 8, "disagree": 0, "too_close_to_tell": 2}, "mean_difference": -0.046, "mean_absolute_difference_as_percent_of_the_mean_size": 13.5, "mean_absolute_difference_in_changes_between_members_as_percent_of_their_mean_size": 25.9}}}, {"quantity": "the energy of the fastest reaction's top on the full layer, from the reactants, in eV", "methods_and_checks": ["Plane-wave PAW DFT on slabs in the DFT code. Learned potentials proposed the structures, r²SCAN+rVV10 converged them, and any other method is a single point on those. Energies have no zero-point terms. Each member has the fastest of its searched reactions, by transition-state theory at 250 °C and 10 Pa, so the sort can change along the series. A product can fall back until its by-product leaves, or until a further step uses it up, which is assumed to take a second. An H atom that splits off an arriving molecule on a metal is assumed not to return. The layer is one packing in a small periodic cell, on an ideal slab, and a missing molecule repeats in every cell. A real layer has a range of gaps, and boundaries and dirt, and can spread aside to make room. A co-reactant can also change it, as by hydrolysing a silane's remaining ligands. So these numbers don't say whether a real film grows. No barrier in a layer has been checked against a measurement. Forty cases on layers were searched again, from another seed and with twice the effort. In r²SCAN+rVV10, 76 bound states moved by 0.06 eV on average (5% of the binding), and three were lower by 0.2 to 0.9 eV. 126 reactions' tops moved by 0.15 eV (13% of their mean distance from the gas's level): 12 were lower by 0.2 to 1.3 eV, and 14 higher by 0.2 to 1.0. So the fastest rate at 250 °C moved over a hundredfold on 17 of 75 faces. Both searches share their potentials and their rules for sites, and can miss the same path. These are calculated steps on ideal slabs, and no forecast of whether or where a film grows, even where the methods agree. A rule that we built on such steps called 22 of 50 published cases of selective deposition rightly (44%), where always saying “no selectivity” gets 25."], "members": [{"member": "Hf(NMe₂)₄ [tetrakis(dimethylamido)hafnium]", "note": "Hf(NMe₂)₄ → C₈H₂₃HfN₄* + H*, by C–H scission. Somewhere on its path inhibitors have moved across the face, with no barrier calculated for that.", "r²SCAN+rVV10": 0.5, "rev-vdW-DF2": 0.6, "optB88-vdW": 0.23}, {"member": "HfCl₄ [hafnium tetrachloride]", "note": "[I]* + HfCl₄ → Cl* + [I]HfCl₃, where the inhibitor's group is in square brackets. Its top is a constrained structure, and no saddle. Its products apart lie higher still.", "r²SCAN+rVV10": -0.12, "rev-vdW-DF2": -0.04, "optB88-vdW": -0.29}, {"member": "HfCp(NMe₂)₃ [(cyclopentadienyl)tris(dimethylamido)hafnium]", "note": "HfCp(NMe₂)₃ → C₁₁H₂₂HfN₃* + H*, by C–H scission. Its product has a HfC₁₁H₂₂N₃ with no bond to the face or the layer. Whether that would stay wasn't calculated. Somewhere on its path inhibitors have moved across the face, with no barrier calculated for that.", "r²SCAN+rVV10": 0.08, "rev-vdW-DF2": 0.2, "optB88-vdW": -0.07}, {"member": "Mo(CO)₆ [hexacarbonylmolybdenum]", "note": "Mo(CO)₆ → Mo(CO)₅* + CO*. Its top is a constrained structure, and no saddle. Somewhere on its path inhibitors have moved across the face, with no barrier calculated for that.", "r²SCAN+rVV10": 0.04, "rev-vdW-DF2": 0.33, "optB88-vdW": 0.17}, {"member": "MoCl₅ [molybdenum pentachloride]", "note": "MoCl₅ → MoCl₅*, between the inhibitors. Its top is a constrained structure, and no saddle. Somewhere on its path inhibitors have moved across the face, with no barrier calculated for that.", "r²SCAN+rVV10": -1.71, "rev-vdW-DF2": -1.23, "optB88-vdW": -1.4}], "agreement": {"margin": 0.1, "all methods": {"on_each_member's_sign": {"agree": 2, "disagree": 0, "too_close_to_tell": 3}, "on_each_pair's_order": {"agree": 8, "disagree": 0, "too_close_to_tell": 2}}, "rev-vdW-DF2 against r²SCAN+rVV10": {"on_each_member's_sign": {"agree": 2, "disagree": 0, "too_close_to_tell": 3}, "on_each_pair's_order": {"agree": 9, "disagree": 0, "too_close_to_tell": 1}, "mean_difference": 0.214, "mean_absolute_difference_as_percent_of_the_mean_size": 43.7, "mean_absolute_difference_in_changes_between_members_as_percent_of_their_mean_size": 21.4}, "optB88-vdW against r²SCAN+rVV10": {"on_each_member's_sign": {"agree": 3, "disagree": 0, "too_close_to_tell": 2}, "on_each_pair's_order": {"agree": 8, "disagree": 0, "too_close_to_tell": 2}, "mean_difference": -0.03, "mean_absolute_difference_as_percent_of_the_mean_size": 42.0, "mean_absolute_difference_in_changes_between_members_as_percent_of_their_mean_size": 31.6}}}, {"quantity": "the whole precursor's adsorption energy on the layer with one molecule missing, in eV", "methods_and_checks": ["Plane-wave PAW DFT on slabs in the DFT code. Learned potentials proposed the structures, r²SCAN+rVV10 converged them, and any other method is a single point on those. Energies have no zero-point terms. Each member has the fastest of its searched reactions, by transition-state theory at 250 °C and 10 Pa, so the sort can change along the series. A product can fall back until its by-product leaves, or until a further step uses it up, which is assumed to take a second. An H atom that splits off an arriving molecule on a metal is assumed not to return. The layer is one packing in a small periodic cell, on an ideal slab, and a missing molecule repeats in every cell. A real layer has a range of gaps, and boundaries and dirt, and can spread aside to make room. A co-reactant can also change it, as by hydrolysing a silane's remaining ligands. So these numbers don't say whether a real film grows. No barrier in a layer has been checked against a measurement. Forty cases on layers were searched again, from another seed and with twice the effort. In r²SCAN+rVV10, 76 bound states moved by 0.06 eV on average (5% of the binding), and three were lower by 0.2 to 0.9 eV. 126 reactions' tops moved by 0.15 eV (13% of their mean distance from the gas's level): 12 were lower by 0.2 to 1.3 eV, and 14 higher by 0.2 to 1.0. So the fastest rate at 250 °C moved over a hundredfold on 17 of 75 faces. Both searches share their potentials and their rules for sites, and can miss the same path. These are calculated steps on ideal slabs, and no forecast of whether or where a film grows, even where the methods agree. A rule that we built on such steps called 22 of 50 published cases of selective deposition rightly (44%), where always saying “no selectivity” gets 25."], "members": [{"member": "Hf(NMe₂)₄ [tetrakis(dimethylamido)hafnium]", "r²SCAN+rVV10": -1.06, "rev-vdW-DF2": -0.85, "optB88-vdW": -1.11}, {"member": "HfCl₄ [hafnium tetrachloride]", "r²SCAN+rVV10": -2.01, "rev-vdW-DF2": -1.67, "optB88-vdW": -1.61}, {"member": "HfCp(NMe₂)₃ [(cyclopentadienyl)tris(dimethylamido)hafnium]", "r²SCAN+rVV10": -1.33, "rev-vdW-DF2": -1.1, "optB88-vdW": -1.2}, {"member": "Mo(CO)₆ [hexacarbonylmolybdenum]", "r²SCAN+rVV10": -0.65, "rev-vdW-DF2": -0.49, "optB88-vdW": -0.67}, {"member": "MoCl₅ [molybdenum pentachloride]", "r²SCAN+rVV10": -5.86, "rev-vdW-DF2": -5.39, "optB88-vdW": -5.43}], "agreement": {"margin": 0.1, "all methods": {"on_each_member's_sign": {"agree": 5, "disagree": 0}, "on_each_pair's_order": {"agree": 9, "disagree": 0, "too_close_to_tell": 1}}, "rev-vdW-DF2 against r²SCAN+rVV10": {"on_each_member's_sign": {"agree": 5, "disagree": 0}, "on_each_pair's_order": {"agree": 10, "disagree": 0}, "mean_difference": 0.282, "mean_absolute_difference_as_percent_of_the_mean_size": 12.9, "mean_absolute_difference_in_changes_between_members_as_percent_of_their_mean_size": 6.6}, "optB88-vdW against r²SCAN+rVV10": {"on_each_member's_sign": {"agree": 5, "disagree": 0}, "on_each_pair's_order": {"agree": 9, "disagree": 0, "too_close_to_tell": 1}, "mean_difference": 0.178, "mean_absolute_difference_as_percent_of_the_mean_size": 9.4, "mean_absolute_difference_in_changes_between_members_as_percent_of_their_mean_size": 12.1}}}, {"quantity": "the energy of the fastest reaction's top on the layer with one molecule missing, from the reactants, in eV", "methods_and_checks": ["Plane-wave PAW DFT on slabs in the DFT code. Learned potentials proposed the structures, r²SCAN+rVV10 converged them, and any other method is a single point on those. Energies have no zero-point terms. Each member has the fastest of its searched reactions, by transition-state theory at 250 °C and 10 Pa, so the sort can change along the series. A product can fall back until its by-product leaves, or until a further step uses it up, which is assumed to take a second. An H atom that splits off an arriving molecule on a metal is assumed not to return. The layer is one packing in a small periodic cell, on an ideal slab, and a missing molecule repeats in every cell. A real layer has a range of gaps, and boundaries and dirt, and can spread aside to make room. A co-reactant can also change it, as by hydrolysing a silane's remaining ligands. So these numbers don't say whether a real film grows. No barrier in a layer has been checked against a measurement. Forty cases on layers were searched again, from another seed and with twice the effort. In r²SCAN+rVV10, 76 bound states moved by 0.06 eV on average (5% of the binding), and three were lower by 0.2 to 0.9 eV. 126 reactions' tops moved by 0.15 eV (13% of their mean distance from the gas's level): 12 were lower by 0.2 to 1.3 eV, and 14 higher by 0.2 to 1.0. So the fastest rate at 250 °C moved over a hundredfold on 17 of 75 faces. Both searches share their potentials and their rules for sites, and can miss the same path. These are calculated steps on ideal slabs, and no forecast of whether or where a film grows, even where the methods agree. A rule that we built on such steps called 22 of 50 published cases of selective deposition rightly (44%), where always saying “no selectivity” gets 25."], "members": [{"member": "Hf(NMe₂)₄ [tetrakis(dimethylamido)hafnium]", "note": "Hf(NMe₂)₄ → C₈H₂₃HfN₄* + H*, by C–H scission. Somewhere on its path inhibitors have moved across the face, with no barrier calculated for that.", "r²SCAN+rVV10": -0.31, "rev-vdW-DF2": 0.01, "optB88-vdW": -0.08}, {"member": "HfCl₄ [hafnium tetrachloride]", "note": "[I]* + HfCl₄ → Cl* + [I]HfCl₃*, where the inhibitor's group is in square brackets.", "r²SCAN+rVV10": -1.52, "rev-vdW-DF2": -1.31, "optB88-vdW": -1.37}, {"member": "HfCp(NMe₂)₃ [(cyclopentadienyl)tris(dimethylamido)hafnium]", "note": "HfCp(NMe₂)₃ → C₁₁H₂₂HfN₃* + H*, by C–H scission. Somewhere on its path inhibitors have moved across the face, with no barrier calculated for that.", "r²SCAN+rVV10": -0.69, "rev-vdW-DF2": -0.4, "optB88-vdW": -0.43}, {"member": "Mo(CO)₆ [hexacarbonylmolybdenum]", "note": "Mo(CO)₆ → Mo(CO)₅* + CO*. It's taken to have no barrier, which DFT didn't test. Somewhere on its path inhibitors have moved across the face, with no barrier calculated for that. Somewhere on its path other bonds changed too, or an inhibitor was pushed up."}, {"member": "MoCl₅ [molybdenum pentachloride]", "note": "MoCl₅ → MoCl₄* + Cl*. Somewhere on its path inhibitors have moved across the face, with no barrier calculated for that.", "r²SCAN+rVV10": -5.57, "rev-vdW-DF2": -5.13, "optB88-vdW": -5.16}], "agreement": {"margin": 0.1, "all methods": {"on_each_member's_sign": {"agree": 3, "disagree": 0, "too_close_to_tell": 1}, "on_each_pair's_order": {"agree": 6, "disagree": 0}}, "rev-vdW-DF2 against r²SCAN+rVV10": {"on_each_member's_sign": {"agree": 3, "disagree": 0, "too_close_to_tell": 1}, "on_each_pair's_order": {"agree": 6, "disagree": 0}, "mean_difference": 0.315, "mean_absolute_difference_as_percent_of_the_mean_size": 15.6, "mean_absolute_difference_in_changes_between_members_as_percent_of_their_mean_size": 4.3}, "optB88-vdW against r²SCAN+rVV10": {"on_each_member's_sign": {"agree": 3, "disagree": 0, "too_close_to_tell": 1}, "on_each_pair's_order": {"agree": 6, "disagree": 0}, "mean_difference": 0.263, "mean_absolute_difference_as_percent_of_the_mean_size": 13.0, "mean_absolute_difference_in_changes_between_members_as_percent_of_their_mean_size": 4.9}}}]}